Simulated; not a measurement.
{"film": "amorphous Ga₂O₃", "defect": "an oxygen vacancy", "series": "Oxygen vacancies in amorphous Ga₂O₃, from site to site", "method": "Plane-wave PAW DFT in our DFT code, at the one k-point (¼, ¼, ¼) and at the film's own fixed lattice. r²SCAN found the structures, with the middle of a smooth cutoff at 330 eV in the searches and then at 540 eV. HSE06, DD-PBE0 and HISS are single points at those structures, at 510 eV. DD-PBE0 has 1/ε∞ = 0.307 of exact exchange, by the film's calculated ε∞, and HISS is a double range-separated hybrid. An even number of electrons was relaxed without spin, and then tested for a lower magnetic state in r²SCAN, but in the hybrids only at saddles with a narrow gap. \"HSE06, relaxed\" is no single point, but has each structure converged again in HSE06. At each charge DFT relaxed starting structures about the site, and for a full shell that stayed there a learned potential proposed more. The lowest form at the site was taken, which needn't be the lowest in the cell. Where hops were searched, it then settled, step by step, into any lower minimum that it reaches with its electrons kept, either over less than 0.2 eV or, if that minimum is no hop away, by a way no higher than its lowest hop. Values are for the settled form unless they say otherwise. A vacancy lies at that O site of the perfect film which is left over when all O are matched to those by the least movement, so it can move while trapped electrons stay on some of the same metals. An ionised one often settles at another site, and its main level then includes that move. Annealing, which wasn't done, would let an ionised one find lower sites and the glass close up further about it, and so raise its levels. A hop moves an O or H by over 1.5 Å to another site, or changes what an H is bonded to. It keeps any trapped electrons at every minimum and saddle on its way, and in r²SCAN has a barrier back of at least 0.15 eV. Its barrier is r²SCAN's highest saddle over the start, with no zero-point energy or correction for images. Where it has several, those within 0.1 eV of that one were tested too, and some lower ones, as where its prefactor is large. Its rate adds the waiting time over any of them that lengthens the wait by a quarter or more in some method. An untested one may still be the slowest. A rate is along that one way, and counts no time in any minimum but the start. A hop's end may fall further. A single hop may be undone, so these aren't the activation energies of diffusion. Climbing-image nudged elastic bands (NEBs) ran towards the likeliest neighbouring minima. A saddle was sought at each hump, and any that converged was relaxed down both sides, until saddles, or NEBs with no hump, joined the two ends, or a few rounds had run. The lowest hops found are given, with each sort of end in turn. Rates are from harmonic transition-state theory with quantum modes and no thermal expansion, times Skodje and Truhlar's tunnelling factor for a parabolic barrier. A prefactor is one saddle's rate divided by exp(−barrier/kT), so it includes the zero-point energy, which the barrier leaves out. Every method's rate has r²SCAN's prefactor, in which any other mode within 15 cm⁻¹ of zero counts as 15. The modes are the whole cell's, at the lower cutoff. Structures and charges are r²SCAN's. In, Ga and Zn count as bonded to O within 2.65, 2.35 and 2.5 Å, and to H within 2.45, 2.2 and 2.25. A bond to O is broken or made if it passes that by 0.15 Å on both sides. Coordinates are in Å from the O, the vacant site, the H or the middle of two H.", "film's_making": "The film is modelled by 8 cubic, periodic and stoichiometric cells of 180 atoms, with no surface and no hydrogen of their own. A learned potential cooled each from a melt, at 10 K/ps from 1,900 to 700 K, at no pressure. r²SCAN relaxed the cells to zero pressure, though a cube keeps a shear stress of about 1 GPa, and aged them: it put a vacancy (neutral, and +2) or a proton at each O, or a hydride beside each metal atom, relaxed, undid that and relaxed again, and kept any form that was over 0.04 eV lower with no O–O or metal–metal bond. A wider search can still find lower ones. A sputtered or ALD film isn't made so, and its structure may differ.", "known_errors": "At 34 sites r²SCAN's search was repeated with twice the effort and another seed. Of their 50 lowest barriers, 37 stayed within 0.05 eV. The rest moved by a median of 24%, and three several-fold, mostly as the defect began in another form. At the full cutoff and with opposite finite differences, 12 hops' r²SCAN prefactors moved by 0.08 of a decade (root mean square; 20%), but the harmonic approximation itself wasn't tested. Converged again in cells eight times as large, in r²SCAN at the lower cutoff, 61 barriers moved by 0.10 eV (root mean square; 12% of their mean), and most where the defect rearranges the film widely. Nine more had saddles whose filled level lay over r²SCAN's conduction edge or within 0.3 eV of it, and at least four of those ionised. Even with their electrons kept at the defect, the nine fell by 25% on average (17% in HSE06 at those structures), and two by over 75%. At the same structures, 31 r²SCAN barriers differed in VASP by 0.05 eV (root mean square; 6%). Against the RPA at the same structures, 36 barriers of defects with H were on average 12% lower in r²SCAN, and 7 to 8% in HSE06 and DD-PBE0, while HISS's scattered by 12%. For 24 of bare vacancies, the root mean square difference was 5% in HSE06 and DD-PBE0, 10% in r²SCAN and 14% in HISS. ", "lab_check": "We found no measured barrier or rate that is known to be this defect's, so these values are unchecked. Models of films' anneals and transistors' drift that were built on like calculations have missed their tests against measurements.", "cell": {"atoms": "Ga72 O108", "side_Å": 12.74, "film's_density_g/cm³": 5.26}, "site": "cell 3, site 165 (Ga3), an O that was chosen at random, apart from its cell's others", "charges": [{"charge": "+2", "start": {"vacant_O_site_in_the_perfect_film": {"its_metals_(and_how_many_O_each_has)": "Ga at 1.81 Å (5 O), Ga at 1.82 Å (5 O), Ga at 1.88 Å (5 O)", "Bader_charge_e": -1.32, "electron's_potential_energy_over_the_mean_at_O_eV": 0.3}}, "search": "14 relaxations at neighbouring places, 14 NEBs and 15 saddles", "hops": [{"hop": "the vacancy moves", "saddles_on_the_way": 1, "film's_change": {"furthest_move": "O by 1.51 Å", "move_over_0.5_Å": "9 O and 4 Ga", "bonds_broken": "5 Ga–O", "bonds_made": "6 Ga–O"}, "saddle": {"its_unstable_mode_moves_most": "O", "moving_O's_metals": "Ga at 1.75 Å (4 O), Ga at 1.80 Å (4 O)", "atoms_within_3.5_Å_of_the_moving_O_xyz": "O 0.00 0.00 0.00; Ga 1.30 0.46 -1.08; Ga -1.18 0.84 1.06; Ga 1.41 -0.69 1.98; O -0.31 0.15 2.52; O 1.28 -1.04 -2.24; O 0.67 -2.36 1.48; O 0.53 1.94 -2.08; O -1.53 -2.36 -1.09; O 2.84 -0.91 0.87; O -2.87 0.05 1.30; Ga 0.09 -2.48 -1.99; O -2.08 2.39 0.58; Ga -2.65 -0.89 -1.62; O -1.48 -0.12 -3.02; O 2.89 1.28 -1.30", "imaginary_wavenumber_cm⁻¹": 129}, "end": {"metals_about_the_emptied_site": "Ga3"}, "end_over_the_start_eV": {"r²SCAN": -0.74, "HSE06": -0.69, "DD-PBE0": -0.68, "HISS": -0.67}, "barrier_eV": {"r²SCAN": 0.47, "HSE06": 0.43, "DD-PBE0": 0.39, "HISS": 0.33, "HSE06, relaxed": 0.42}, "barrier's_range_across_methods": {"eV": 0.14, "percent_of_their_mean": 34}, "zero-point_change_eV": 0.03, "rates": {"100 °C": {"prefactor_THz": 5.6, "log10_of_the_rate_per_second": {"r²SCAN": 6.4, "HSE06": 7.0, "DD-PBE0": 7.5, "HISS": 8.3, "HSE06, relaxed": 7.1}, "range_in_decades": 1.9}, "250 °C": {"prefactor_THz": 7.3, "log10_of_the_rate_per_second": {"r²SCAN": 8.4, "HSE06": 8.8, "DD-PBE0": 9.1, "HISS": 9.7, "HSE06, relaxed": 8.8}, "range_in_decades": 1.3}, "400 °C": {"prefactor_THz": 8.1, "log10_of_the_rate_per_second": {"r²SCAN": 9.4, "HSE06": 9.7, "DD-PBE0": 10.0, "HISS": 10.4, "HSE06, relaxed": 9.8}, "range_in_decades": 1.0}}, "notes": ["At the end, relaxing in HSE06 led to another structure, with a move of 0.9 Å, so that has no value."]}, {"hop": "the vacancy moves", "saddles_on_the_way": 2, "film's_change": {"furthest_move": "O by 2.50 Å", "move_over_0.5_Å": "8 O and 5 Ga", "bonds_broken": "6 Ga–O", "bonds_made": "6 Ga–O"}, "saddle": {"its_unstable_mode_moves_most": "O", "moving_O's_metals": "Ga at 1.74 Å (5 O), Ga at 1.79 Å (5 O)", "atoms_within_3.5_Å_of_the_moving_O_xyz": "O 0.00 0.00 0.00; Ga -0.87 -0.65 -1.36; Ga 0.75 1.26 1.02; O -0.54 2.56 0.55; O 0.79 0.20 2.57; O -2.23 0.95 -1.27; O 2.53 0.90 0.51; O -0.01 -2.50 -1.25; O -0.32 -2.31 1.61; Ga -2.30 1.81 0.57; O -0.09 -0.08 -3.05; O -2.45 -1.65 -0.97; Ga 2.83 0.50 -1.20", "imaginary_wavenumber_cm⁻¹": 160}, "end": {"metals_about_the_emptied_site": "Ga3"}, "end_over_the_start_eV": {"r²SCAN": 0.43, "HSE06": 0.59, "DD-PBE0": 0.71, "HISS": 0.92, "HSE06, relaxed": 0.58}, "barrier_eV": {"r²SCAN": 1.37, "HSE06": 1.44, "DD-PBE0": 1.49, "HISS": 1.54, "HSE06, relaxed": 1.44}, "barrier's_range_across_methods": {"eV": 0.17, "percent_of_their_mean": 12}, "zero-point_change_eV": -0.03, "rates": {"100 °C": {"prefactor_THz": 20.0, "log10_of_the_rate_per_second": {"r²SCAN": -5.2, "HSE06": -6.1, "DD-PBE0": -6.8, "HISS": -7.5, "HSE06, relaxed": -6.1}, "range_in_decades": 2.3}, "250 °C": {"prefactor_THz": 19.0, "log10_of_the_rate_per_second": {"r²SCAN": 0.1, "HSE06": -0.6, "DD-PBE0": -1.1, "HISS": -1.6, "HSE06, relaxed": -0.6}, "range_in_decades": 1.7}, "400 °C": {"prefactor_THz": 19.0, "log10_of_the_rate_per_second": {"r²SCAN": 3.0, "HSE06": 2.5, "DD-PBE0": 2.1, "HISS": 1.7, "HSE06, relaxed": 2.5}, "range_in_decades": 1.3}}}, {"hop": "the vacancy moves", "saddles_on_the_way": 1, "film's_change": {"furthest_move": "O by 2.71 Å", "move_over_0.5_Å": "15 O and 8 Ga", "bonds_broken": "6 Ga–O", "bonds_made": "8 Ga–O"}, "saddle": {"its_unstable_mode_moves_most": "O", "moving_O's_metals": "Ga at 1.81 Å (5 O), Ga at 1.94 Å (5 O)", "atoms_within_3.5_Å_of_the_moving_O_xyz": "O 0.00 0.00 0.00; Ga -0.14 -1.61 -0.81; Ga 0.75 0.08 1.79; O 0.70 -0.74 -2.37; Ga -1.78 1.12 -1.51; O -1.00 -0.49 2.42; O 0.01 1.86 1.96; O -0.19 2.08 -1.89; Ga 1.21 1.00 -2.40; O -1.76 -2.28 0.18; O 2.64 -0.20 1.38; O 2.56 1.30 -1.19; Ga -1.74 1.20 2.38; Ga 3.16 -0.23 -0.32; O 0.80 -3.20 -0.38; Ga -3.18 -1.12 0.52; O -3.20 -0.36 -1.25", "imaginary_wavenumber_cm⁻¹": 112}, "end": {"metals_about_the_emptied_site": "Ga3"}, "end_over_the_start_eV": {"r²SCAN": 0.2, "HSE06": 0.3, "DD-PBE0": 0.38, "HISS": 0.52, "HSE06, relaxed": 0.3}, "barrier_eV": {"r²SCAN": 1.39, "HSE06": 1.49, "DD-PBE0": 1.54, "HISS": 1.6, "HSE06, relaxed": 1.49}, "barrier's_range_across_methods": {"eV": 0.21, "percent_of_their_mean": 14}, "zero-point_change_eV": -0.05, "rates": {"100 °C": {"prefactor_THz": 140.0, "log10_of_the_rate_per_second": {"r²SCAN": -4.6, "HSE06": -6.0, "DD-PBE0": -6.6, "HISS": -7.5, "HSE06, relaxed": -5.9}, "range_in_decades": 2.9}, "250 °C": {"prefactor_THz": 120.0, "log10_of_the_rate_per_second": {"r²SCAN": 0.7, "HSE06": -0.3, "DD-PBE0": -0.7, "HISS": -1.4, "HSE06, relaxed": -0.2}, "range_in_decades": 2.1}, "400 °C": {"prefactor_THz": 120.0, "log10_of_the_rate_per_second": {"r²SCAN": 3.7, "HSE06": 2.9, "DD-PBE0": 2.6, "HISS": 2.1, "HSE06, relaxed": 2.9}, "range_in_decades": 1.6}}}]}, {"charge": "0", "start": {"vacant_O_site_in_the_perfect_film": {"its_metals_(and_how_many_O_each_has)": "Ga at 1.81 Å (5 O), Ga at 1.82 Å (5 O), Ga at 1.88 Å (5 O)", "Bader_charge_e": -1.32, "electron's_potential_energy_over_the_mean_at_O_eV": 0.3}, "trapped_electrons": {"of_the_highest_filled_level": "Ga with 4 O has 24% (and gains 0.74 e), Ga with 4 O has 17% (and gains 0.47 e)", "closest_of_those_metals": "Ga–Ga at 2.45 Å, against 3.16 in the perfect film"}}, "search": "15 relaxations at neighbouring places, 20 NEBs and 18 saddles", "ionising": "It can give electrons to the conduction band. In r²SCAN the lowest such way found has its top 1.05 eV over the start. That is only an upper bound, and has no rate, since the band lies well over its true edge at this k-point. That way is lower than any hop that was found at this charge, so in r²SCAN it would probably ionise first.", "hops": [{"hop": "the vacancy moves", "saddles_on_the_way": 2, "film's_change": {"furthest_move": "O by 2.09 Å", "move_over_0.5_Å": "4 O and 1 Ga", "bonds_broken": "2 Ga–O", "bonds_made": "3 Ga–O"}, "saddle": {"its_unstable_mode_moves_most": "O", "moving_O's_metals": "Ga at 1.78 Å (4 O), Ga at 1.84 Å (4 O)", "atoms_within_3.5_Å_of_the_moving_O_xyz": "O 0.00 0.00 0.00; Ga 1.13 0.38 -1.32; Ga -1.44 0.70 0.90; Ga 2.04 -0.19 1.26; O -0.74 0.16 2.52; Ga -2.27 -0.71 -1.32; O 1.38 -1.93 1.66; O 1.21 -1.16 -2.42; O 0.41 1.87 -2.27; O -1.57 -2.31 1.42; O -1.42 -2.58 -1.39; O -2.22 2.37 0.66; Ga -0.29 -1.75 2.83; O 2.78 1.19 -1.54; O -3.18 -0.01 1.26", "imaginary_wavenumber_cm⁻¹": 392}, "end": {"trapped_electrons": {"of_the_highest_filled_level": "Ga with 3 O has 23% (and gains 0.65 e), Ga with 4 O has 18% (and gains 0.52 e)", "closest_of_those_metals": "Ga–Ga at 2.46 Å, against 2.98 in the perfect film"}, "metals_about_the_emptied_site": "Ga3"}, "end_over_the_start_eV": {"r²SCAN": -0.71, "HSE06": -0.68, "DD-PBE0": -0.67, "HISS": -0.66, "HSE06, relaxed": -0.67}, "barrier_eV": {"r²SCAN": 2.09, "HSE06": 2.37, "DD-PBE0": 2.57, "HISS": 2.83, "HSE06, relaxed": 2.38}, "barrier's_range_across_methods": {"eV": 0.75, "percent_of_their_mean": 30}, "zero-point_change_eV": -0.09, "rates": {"100 °C": {"prefactor_THz": 120.0, "log10_of_the_rate_per_second": {"HSE06": -17.9, "DD-PBE0": -20.6, "HISS": -24.2, "HSE06, relaxed": -18.1}, "range_in_decades": 6.2}, "250 °C": {"prefactor_THz": 79.0, "log10_of_the_rate_per_second": {"HSE06": -8.9, "DD-PBE0": -10.8, "HISS": -13.4, "HSE06, relaxed": -9.0}, "range_in_decades": 4.5}, "400 °C": {"prefactor_THz": 66.0, "log10_of_the_rate_per_second": {"HSE06": -3.9, "DD-PBE0": -5.4, "HISS": -7.4, "HSE06, relaxed": -4.0}, "range_in_decades": 3.5}}, "notes": ["At the saddle, in r²SCAN, the highest filled level lies over the conduction edge or within 0.3 eV of it, so in a larger cell the band may take its electrons.", "At the saddle, in DD-PBE0 and HISS, two electrons are unpaired, though the structure was found without spin."]}]}], "note_on_the_runs": "A run of rough relaxations has up to four, with the time of all and the steps of the longest.", "run_times": ["rough r²SCAN relaxations of a search, in our DFT code, 8 runs (179 atoms): 220 to 699 s each on 8 vCPUs (AMD EPYC, Intel Xeon).", "rough r²SCAN bands, with their saddles and descents, in our DFT code, 34 runs (179 atoms): 285 to 1,926 s each on 8 vCPUs (AMD EPYC, Intel Xeon).", "r²SCAN saddle search and single point, in our DFT code, 5 runs (179 atoms): 286 to 570 s each on 8 vCPUs (AMD EPYC).", "single points in HSE06, DD-PBE0, HISS, with the search for lower states, in our DFT code, 8 runs (179 atoms): 37 to 295 s each on one H200.", "HSE06 saddle search and single point, in our DFT code, 4 runs (179 atoms): 22 to 30 s each on one H200.", "r²SCAN relaxation and single point, in our DFT code, 4 runs (179 atoms): 209 to 232 s each on 8 vCPUs (AMD EPYC).", "HSE06 relaxation and single point, in our DFT code, 4 runs (179 atoms): 20 to 26 s each on one H200.", "the whole cell's rough r²SCAN force constants, by finite differences, in our DFT code, 6 runs (179 atoms): 162 to 205 s each on one H200."]}